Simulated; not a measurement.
{"material": "Fd-3m YNi₂(111) on P6₃/mmc AgCoO₂(0001)", "family": "metals on semiconductors and insulators", "design": {"substrate": "AgCoO2", "film": "YNi2", "fit": 1}, "method": "One abrupt interface between two stoichiometric slabs in vacuum, at 0 K, with the film strained to the substrate. Indices are on the axes of each space group's standard setting. Each crystal was relaxed beforehand in r²SCAN+rVV10 in VASP. The learned potential PET-MAD ranked its faces and endings, and with D3 chose the arrangement, and but for magnetic metals and some other magnets set the film's thinning and inner displacements and each slab's far face, which DFT holds as they are. r²SCAN+rVV10 in our DFT code (PAW, 480 eV, dipole correction) relaxed up to 6 Å on each side of the interface, and the same atoms of each slab alone, for up to three pairs of endings. The values are those of the pair with the highest work of separation less the cost of its two cuts, which is the potential's less what the bare slabs gain in DFT. Band edges are those of the unstrained bulk crystals in HSE06, plus any spin–orbit shift from r²SCAN in VASP, lined up by the atoms' potentials in each slab's middle, and followed to the interface along any field there.", "check_against_measurements": {"summary": "The barriers were compared with published measurements on 249 pairs, whatever face was measured and with a pair's two barriers related by its measured gap, and were 0.45 eV off for electrons and 0.53 for holes (root mean square), with the largest misses on wide gaps. Their differences between two substrates under one metal beat predicting none, though for electrons only narrowly without the gaps of over 5 eV, but those between two metals on one substrate didn't: they were 0.44 eV off against 0.38, though 70% of those measured at 0.2 eV or more had the right sign. The works were compared with those of 62 pairs, mostly from liquid drops on ceramics or glass and then raised by 28% (the median by which the solid metals' calculated surface energies exceed their liquids' measured surface tensions), and were 0.76 J/m² too high on average, most of all on nitrides, SiC and diamond, and their differences were worse than predicting none (1.04 against 0.54 J/m²). The dipole is unchecked. Where two metals' barriers were calculated to differ by 0.65 eV or more, the measured difference was typically a third of that, so a ranking of metals is the calculation's, and may not hold in real contacts. The 25 electron barriers that were calculated at 0.6 eV or less, with 1.5 eV or more for holes, were 0.5 eV too low on average. About a fifth of the library was added after this comparison: most of its magnets, ordered alloys and semimetals, every crystal of over 24 atoms, and those with Pr, Nd or a noble gas. Eleven electron barriers with those metals, seven of them Cr's, were then 0.77 eV off, or 0.43 without Cr on BN, which was 2.2 eV too low. Three more were stopped unfinished.", "properties": {"electron barrier": {"bar": "missed, with an error in a change of substrate of 0.63 eV, against a bar of 0.40 and 1.31 for predicting no change", "least_change_taken_as_resolved": "0.65 eV"}, "hole barrier": {"bar": "missed, with an error in a change of substrate of 0.80 eV, against a bar of 0.40 and 1.71 for predicting no change", "least_change_taken_as_resolved": "0.8 eV"}}, "failed": {"a barrier's change between two metals on one substrate": "an error of 0.44 eV, against a bar of 0.40 and 0.38 for predicting no change", "work of separation": "an error in a change of 1.04 J/m², against a bar of 0.45 and 0.54 for predicting no change"}}, "known_limit": "Against measurements of liquid metals on crystals with a gap, this method's works of separation did worse than predicting no change. They are those of ideal, clean faces, and can be many times the measured ones, above all on diamond, SiC and nitrides.", "warnings": ["Nothing tests how far the two crystals would react in time, or whether this interface could be grown. Other faces, endings or oxygen contents can give very different values."], "caution": "Some of these results are doubtful; see the notes after them.", "substrate": {"formula": "AgCoO2", "space_group": "P6_3/mmc", "lattice_lengths_A": [2.853, 2.853, 12.242], "face": "(0001)", "cells_in_the_ending": 2, "outer_planes_before_relaxing": "Ag, O₂ at 2.1 Å", "on_the_relaxed_bare_face": "each element's outermost atom lies at a depth of 0.0 Å for Ag, 1.7 Å for O and 2.7 Å for Co", "hse06_gap_eV": 2.8, "r2scan_rvv10_gap_without_spin_orbit_coupling_eV": 1.12, "spin_orbit_coupling_included": true, "bare_ionisation_energy_eV": 5.34, "bare_electron_affinity_eV": 2.55}, "film": {"formula": "YNi2", "space_group": "Fd-3m", "lattice_lengths_A": [7.101, 7.101, 7.101], "face": "(111)", "cells_in_the_ending": 1, "outer_planes_before_relaxing": "Y, Ni₃ at 1.5 Å", "on_the_relaxed_bare_face": "each element's outermost atom lies at a depth of 0.0 Å for Y and 1.5 Å for Ni", "note": "The lattice lengths are the unstrained crystal's, and the bare levels the strained film's.", "bare_work_function_eV": 2.69}, "fit": "2 cells of YNi₂(111) on 6 of AgCoO₂(0001), with [10-1] along [1-100], in 42.3 Å² and 132 atoms; the film is strained by −1.6% and −1.6% in the plane and +1.3% along its normal", "values": {"electron_barrier_eV": 0.56, "hole_barrier_eV": 2.24, "work_of_separation_J_per_m2": 4.6, "shortest_distance_across_A": 2.21, "interface_dipole_eV": -0.42}, "standard_errors": {"electron_barrier_eV": 0.2, "hole_barrier_eV": 0.2, "interface_dipole_eV": 0.2}, "definitions": {"electron_barrier_eV": "The substrate's conduction edge less the Fermi level.", "hole_barrier_eV": "The Fermi level less the substrate's valence edge.", "work_of_separation_J_per_m2": "The energy to part the interface into two relaxed slabs, with the film still strained.", "shortest_distance_across_A": "The shortest distance between an atom of the substrate and one of the film.", "interface_dipole_eV": "How far joining raises the film's levels against the substrate's, from where a common vacuum level puts them.", "standard_errors": "Rough allowances for tied endings, a field in a slab, charge in r²SCAN's bands or a semimetal's gap on the k-mesh. They aren't statistical, and leave out the method's own error."}, "search": ["the learned potential PET-MAD, with D3's dispersion, relaxed 30 placings of 3 pairs of endings, and has a work of separation of 4.79 J/m² for this one", "AgCoO₂(0001) is made neutral by a partly filled outer plane, and ends, before relaxing and in 2 cells of its face, in Ag, O₂ at 2.1 Å", "YNi₂ ends, before relaxing and in one cell of its face, in Y, Ni₃ at 1.5 Å"], "other_endings": ["in the same DFT with YNi₂ ending in Y, Ni at 0.5 Å, Y at 1.0 Å, Ni₃ at 2.6 Å, which ranks 0.33 J/m² behind: electron barrier 0.60 eV, hole barrier 2.20 eV, dipole +0.01 eV and work of separation 4.39 J/m², with a bare work function of 3.15 eV for YNi₂ and Y–O nearest across (its joined cell's furthest atom, of Y, moved 2.27 Å; less sure, for a field in a slab, states deep in a bare slab's gap, a rearranged joined cell, a rearranged bare slab and the start of a reaction or of mixing)"], "bonding": "shortest distance across 2.21 Å (Y–O, the film's atom first); contacts within 1.17 times their covalent radii and 0.7 Å of both atoms' shortest: Y–O 14.2 per nm² at 2.21–2.34 Å, Ni–Ag 21.3 per nm² at 2.52–2.57 Å, Y–Ag 7.1 per nm² at 2.83 Å", "structure": {"cell_A": [[0.0, 4.941, 0.0], [-8.559, 0.0, 0.0], [0.0, 0.0, 50.4]], "symbols": "Ag O O Co Co O O Ag Ag O O Co Co O O Ag Ag O O Co Co O O Ag Ag O O Co Co O O Ag Ag O O Co Co O O Ag Ag O O Co Co O O Ag Ag O O Co Co O O Ag Ag O O Co Co O O Ag Ag O O Co Co O O Ag Ag O O Co Co O O Ag Ag O O Co Co O O Ag Ag O O Co Co O O Ag Ni Y Ni Ni Ni Y Ni Y Ni Ni Ni Y Ni Y Ni Ni Ni Y Ni Y Ni Ni Ni Y Ni Y Ni Ni Ni Y Ni Y Ni Ni Ni Y", "substrate_atoms": 96, "positions_from_the_learned_potential_A": [[-4.27, 0.67, 7.12], [-4.28, 4.15, 8.85], [-5.71, 1.62, 8.81], [-5.71, 0.0, 9.8], [-4.28, 2.48, 9.75], [-4.28, 0.84, 10.73], [-5.71, 3.28, 10.71], [-4.28, 0.82, 12.82], [-5.71, 3.29, 12.82], [-4.28, 0.82, 14.92], [-5.71, 3.29, 14.92], [-5.71, 0.0, 15.88], [-4.28, 2.47, 15.88], [-4.28, 4.12, 16.84], [-5.71, 1.65, 16.84], [-4.28, 4.12, 18.94], [-5.71, 1.65, 18.94], [-4.28, 4.12, 21.04], [-5.71, 1.65, 21.04], [-5.71, 0.0, 22.0], [-4.28, 2.47, 22.0], [-4.28, 0.82, 22.96], [-5.71, 3.29, 22.96], [-4.28, 0.82, 25.06], [-5.71, 3.29, 25.06], [-4.28, 0.83, 27.2], [-5.71, 3.3, 27.19], [-5.72, 0.0, 28.12], [-4.28, 2.49, 28.13], [-4.29, 4.15, 29.15], [-5.7, 1.66, 29.16], [-5.67, 3.28, 31.23], [-1.42, 0.67, 7.12], [-1.43, 4.15, 8.85], [-2.85, 1.62, 8.81], [-2.85, 0.0, 9.8], [-1.43, 2.48, 9.75], [-1.43, 0.84, 10.73], [-2.85, 3.28, 10.71], [-1.43, 0.82, 12.82], [-2.85, 3.29, 12.82], [-1.43, 0.82, 14.92], [-2.85, 3.29, 14.92], [-2.85, 0.0, 15.88], [-1.43, 2.47, 15.88], [-1.43, 4.12, 16.84], [-2.85, 1.65, 16.84], [-1.43, 4.12, 18.94], [-2.85, 1.65, 18.94], [-1.43, 4.12, 21.04], [-2.85, 1.65, 21.04], [-2.85, 0.0, 22.0], [-1.43, 2.47, 22.0], [-1.43, 0.82, 22.96], [-2.85, 3.29, 22.96], [-1.43, 0.82, 25.06], [-2.85, 3.29, 25.06], [-1.42, 0.82, 27.21], [-2.85, 3.29, 27.2], [-2.84, 4.94, 28.14], [-1.43, 2.47, 28.15], [-1.38, 4.1, 29.19], [-2.9, 1.63, 29.17], [-2.81, 3.29, 31.23], [-7.13, 0.67, 7.12], [-7.13, 4.15, 8.85], [-0.0, 1.62, 8.81], [-0.0, 0.0, 9.8], [-7.13, 2.48, 9.75], [-7.13, 0.84, 10.73], [-0.0, 3.28, 10.71], [-7.13, 0.82, 12.82], [-0.0, 3.29, 12.82], [-7.13, 0.82, 14.92], [-0.0, 3.29, 14.92], [0.0, 0.0, 15.88], [-7.13, 2.47, 15.88], [-7.13, 4.12, 16.84], [-8.56, 1.65, 16.84], [-7.13, 4.12, 18.94], [-8.56, 1.65, 18.94], [-7.13, 4.12, 21.04], [-8.56, 1.65, 21.04], [0.0, 0.0, 22.0], [-7.13, 2.47, 22.0], [-7.13, 0.82, 22.96], [-0.0, 3.29, 22.96], [-7.13, 0.82, 25.06], [-0.0, 3.29, 25.06], [-7.14, 0.84, 27.2], [-0.0, 3.3, 27.22], [-8.55, 0.02, 28.15], [-7.12, 2.47, 28.14], [-7.12, 4.11, 29.17], [-0.01, 1.67, 29.2], [-1.41, 0.82, 31.23], [-1.4, 0.82, 43.28], [-7.1, 0.82, 43.21], [-0.68, 4.51, 41.43], [-0.68, 2.07, 41.43], [-7.12, 3.29, 41.43], [-7.11, 0.82, 39.98], [-8.53, 3.29, 39.37], [-1.4, 0.82, 38.89], [-7.82, 2.05, 37.34], [-7.82, 4.53, 37.34], [-1.4, 3.29, 37.34], [-1.39, 0.82, 35.82], [-7.1, 0.82, 35.3], [-8.53, 3.29, 34.51], [-6.43, 4.55, 33.27], [-6.42, 2.03, 33.27], [-8.5, 0.82, 33.28], [-8.44, 3.29, 30.74], [-5.68, 3.3, 43.28], [-2.82, 3.29, 43.21], [-4.96, 2.04, 41.43], [-4.96, 4.54, 41.43], [-2.85, 0.82, 41.43], [-2.83, 3.29, 39.98], [-4.25, 0.82, 39.37], [-5.68, 3.29, 38.89], [-3.54, 4.52, 37.34], [-3.54, 2.05, 37.34], [-5.68, 0.82, 37.34], [-5.69, 3.29, 35.8], [-2.83, 3.29, 35.33], [-4.25, 0.82, 34.51], [-2.1, 2.05, 33.35], [-2.1, 4.52, 33.34], [-4.26, 3.29, 33.33], [-4.37, 0.82, 30.71]], "relaxed_positions_A": [[-4.27, 0.67, 7.12], [-4.28, 4.15, 8.85], [-5.71, 1.62, 8.81], [-5.71, 0.0, 9.8], [-4.28, 2.48, 9.75], [-4.28, 0.84, 10.73], [-5.71, 3.28, 10.71], [-4.28, 0.82, 12.82], [-5.71, 3.29, 12.82], [-4.28, 0.82, 14.92], [-5.71, 3.29, 14.92], [-5.71, 0.0, 15.88], [-4.28, 2.47, 15.88], [-4.28, 4.12, 16.84], [-5.71, 1.65, 16.84], [-4.28, 4.12, 18.94], [-5.71, 1.65, 18.94], [-4.28, 4.12, 21.04], [-5.71, 1.65, 21.04], [-5.71, 0.0, 22.0], [-4.28, 2.47, 22.0], [-4.28, 0.82, 22.96], [-5.71, 3.29, 22.96], [-4.28, 0.82, 25.06], [-5.71, 3.29, 25.06], [-4.28, 0.83, 27.18], [-5.71, 3.3, 27.17], [-5.72, 0.01, 28.12], [-4.28, 2.48, 28.12], [-4.29, 4.14, 29.12], [-5.7, 1.66, 29.14], [-5.65, 3.28, 31.26], [-1.42, 0.67, 7.12], [-1.43, 4.15, 8.85], [-2.85, 1.62, 8.81], [-2.85, 0.0, 9.8], [-1.43, 2.48, 9.75], [-1.43, 0.84, 10.73], [-2.85, 3.28, 10.71], [-1.43, 0.82, 12.82], [-2.85, 3.29, 12.82], [-1.43, 0.82, 14.92], [-2.85, 3.29, 14.92], [-2.85, 0.0, 15.88], [-1.43, 2.47, 15.88], [-1.43, 4.12, 16.84], [-2.85, 1.65, 16.84], [-1.43, 4.12, 18.94], [-2.85, 1.65, 18.94], [-1.43, 4.12, 21.04], [-2.85, 1.65, 21.04], [-2.85, 0.0, 22.0], [-1.43, 2.47, 22.0], [-1.43, 0.82, 22.96], [-2.85, 3.29, 22.96], [-1.43, 0.82, 25.06], [-2.85, 3.29, 25.06], [-1.42, 0.82, 27.19], [-2.85, 3.29, 27.18], [-2.84, 4.94, 28.13], [-1.43, 2.47, 28.14], [-1.39, 4.1, 29.16], [-2.89, 1.62, 29.15], [-2.81, 3.28, 31.25], [-7.13, 0.67, 7.12], [-7.13, 4.15, 8.85], [-0.0, 1.62, 8.81], [-0.0, 0.0, 9.8], [-7.13, 2.48, 9.75], [-7.13, 0.84, 10.73], [-0.0, 3.28, 10.71], [-7.13, 0.82, 12.82], [0.0, 3.29, 12.82], [-7.13, 0.82, 14.92], [0.0, 3.29, 14.92], [0.0, 0.0, 15.88], [-7.13, 2.47, 15.88], [-7.13, 4.12, 16.84], [-8.56, 1.65, 16.84], [-7.13, 4.12, 18.94], [-8.56, 1.65, 18.94], [-7.13, 4.12, 21.04], [-8.56, 1.65, 21.04], [0.0, 0.0, 22.0], [-7.13, 2.47, 22.0], [-7.13, 0.82, 22.96], [0.0, 3.29, 22.96], [-7.13, 0.82, 25.06], [0.0, 3.29, 25.06], [-7.14, 0.84, 27.18], [-0.01, 3.3, 27.2], [-8.56, 0.01, 28.14], [-7.13, 2.47, 28.13], [-7.13, 4.11, 29.15], [-0.01, 1.68, 29.17], [-1.43, 0.82, 31.24], [-1.39, 0.82, 43.34], [-7.09, 0.82, 43.27], [-0.67, 4.51, 41.49], [-0.67, 2.07, 41.49], [-7.12, 3.29, 41.49], [-7.1, 0.82, 40.04], [-8.52, 3.29, 39.43], [-1.39, 0.82, 38.95], [-7.81, 2.05, 37.4], [-7.81, 4.52, 37.4], [-1.39, 3.29, 37.4], [-1.39, 0.82, 35.88], [-7.1, 0.82, 35.32], [-8.52, 3.29, 34.56], [-6.42, 4.55, 33.3], [-6.42, 2.03, 33.3], [-8.5, 0.82, 33.3], [-8.43, 3.28, 30.75], [-5.67, 3.29, 43.34], [-2.81, 3.29, 43.27], [-4.95, 2.04, 41.49], [-4.95, 4.54, 41.49], [-2.84, 0.82, 41.49], [-2.82, 3.29, 40.04], [-4.25, 0.82, 39.43], [-5.67, 3.29, 38.95], [-3.53, 4.52, 37.4], [-3.53, 2.05, 37.4], [-5.67, 0.82, 37.4], [-5.68, 3.29, 35.87], [-2.83, 3.29, 35.38], [-4.25, 0.82, 34.58], [-2.09, 2.05, 33.39], [-2.09, 4.52, 33.39], [-4.25, 3.29, 33.38], [-4.39, 0.82, 30.7]], "largest_force_eV_per_A": 0.028}, "notes_on_the_results": {"warnings": ["Alone, the slab of AgCoO₂ has states deep in its gap, as a face that isn't fully reconstructed does. Its bare levels, the dipole and the work may therefore be far from a real surface's, and so may the line-up where the crystals hardly bond.", "The Fermi level has reached r²SCAN's own conduction band, whose carriers hold it back, so the barriers are less sure. The edges are read just behind the relaxed atoms.", "The joined cell has rearranged, moving an atom of Ag in AgCoO₂ by 1.7 Å, and another search could end elsewhere.", "Alone, the slab of AgCoO₂ has rearranged, moving an atom of Ag by 1.7 Å, much as in the joined cell. Its bare levels are that slab's, and the work is measured against it."]}, "run_times": ["structure search with the learned potential PET-MAD and D3 (132 atoms): 575 s on 16 vCPUs (AMD EPYC).", "r²SCAN+rVV10 potentials and edges of a bulk crystal in our DFT code (8 atoms): 4 s on 16 vCPUs (AMD EPYC).", "HSE06 band edges of a bulk crystal in our DFT code (8 atoms): 9 s on 16 vCPUs (AMD EPYC).", "r²SCAN+rVV10 relaxation of a slab in our DFT code, 5 runs (36 to 132 atoms): 39 to 563 s each on 16 vCPUs (AMD EPYC, Intel Xeon).", "r²SCAN+rVV10 single point of a slab in our DFT code, 5 runs (36 to 132 atoms): 39 to 528 s each on 16 vCPUs (AMD EPYC, Intel Xeon)."]}